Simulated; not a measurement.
{"series": "Ordered monolayers: R–SH → RS* + ½ H₂; bare NiAl(110); 2.89 molecules per nm²", "what_changes": "the tail", "about": "These values are gathered from the members' own records, and the series may have further members that aren't given here. A pair of members is compared in the methods that have both. The methods disagree on it if two put it in opposite orders, each by more than any stated margin, and it's otherwise too close to tell if one is within that margin. Signs are counted likewise. A percentage is null where the mean size is within the margin. Agreement between methods doesn't show that they're right.", "quantities": [{"quantity": "the energy of the equation, per molecule, in eV", "methods_and_checks": ["Plane-wave PAW DFT in VASP 6.6.1, at 0 K with no vibrations. rev-vdW-DF2 relaxed the structures, and r²SCAN+rVV10, optB88-vdW and BEEF-vdW are single points on those. These calculations missed our marks against measured monolayers, as their changes of work function are off by 69 to 87%, mostly too negative, and their energies are unchecked. A second, harder search of 55 random layers found a packing over 0.1 eV lower for 3 of them, by up to 0.3 eV (16%). It moved their changes of work function, which depend strongly on the packing, by about 0.14 eV (12%) on average, and by up to 1.6 eV."], "members": [{"member": "R = 1H,1H,2H,2H-perfluorohexyl", "rev-vdW-DF2": -1.55, "r²SCAN+rVV10": -1.76, "optB88-vdW": -1.74, "BEEF-vdW": -1.27}, {"member": "R = pentafluorophenyl", "rev-vdW-DF2": -1.38, "r²SCAN+rVV10": -1.56, "optB88-vdW": -1.47, "BEEF-vdW": -1.03}, {"member": "R = 1H,1H,2H,2H-perfluorodecyl", "rev-vdW-DF2": -1.73, "r²SCAN+rVV10": -2.01, "optB88-vdW": -2.21, "BEEF-vdW": -1.56}, {"member": "R = 12,12,12-trifluorododecyl", "rev-vdW-DF2": -2.2, "r²SCAN+rVV10": -2.34, "optB88-vdW": -2.58, "BEEF-vdW": -1.63}], "agreement": {"margin": 0.1, "all methods": {"on_each_member's_sign": {"agree": 4, "disagree": 0}, "on_each_pair's_order": {"agree": 5, "disagree": 0, "too_close_to_tell": 1}}, "r²SCAN+rVV10 against rev-vdW-DF2": {"on_each_member's_sign": {"agree": 4, "disagree": 0}, "on_each_pair's_order": {"agree": 6, "disagree": 0}, "mean_difference": -0.202, "mean_absolute_difference_as_percent_of_the_mean_size": 11.8, "mean_absolute_difference_in_changes_between_members_as_percent_of_their_mean_size": 17.0}, "optB88-vdW against rev-vdW-DF2": {"on_each_member's_sign": {"agree": 4, "disagree": 0}, "on_each_pair's_order": {"agree": 6, "disagree": 0}, "mean_difference": -0.285, "mean_absolute_difference_as_percent_of_the_mean_size": 16.6, "mean_absolute_difference_in_changes_between_members_as_percent_of_their_mean_size": 51.5}, "BEEF-vdW against rev-vdW-DF2": {"on_each_member's_sign": {"agree": 4, "disagree": 0}, "on_each_pair's_order": {"agree": 5, "disagree": 0, "too_close_to_tell": 1}, "mean_difference": 0.343, "mean_absolute_difference_as_percent_of_the_mean_size": 20.0, "mean_absolute_difference_in_changes_between_members_as_percent_of_their_mean_size": 48.1}}}, {"quantity": "the change of work function, in eV", "methods_and_checks": ["Plane-wave PAW DFT in VASP 6.6.1, at 0 K with no vibrations. rev-vdW-DF2 relaxed the structures, and r²SCAN+rVV10, optB88-vdW and BEEF-vdW are single points on those. These calculations missed our marks against measured monolayers, as their changes of work function are off by 69 to 87%, mostly too negative, and their energies are unchecked. A second, harder search of 55 random layers found a packing over 0.1 eV lower for 3 of them, by up to 0.3 eV (16%). It moved their changes of work function, which depend strongly on the packing, by about 0.14 eV (12%) on average, and by up to 1.6 eV."], "members": [{"member": "R = 1H,1H,2H,2H-perfluorohexyl", "rev-vdW-DF2": -0.11, "r²SCAN+rVV10": -0.22, "optB88-vdW": -0.08, "BEEF-vdW": -0.02}, {"member": "R = pentafluorophenyl", "rev-vdW-DF2": 0.07, "r²SCAN+rVV10": -0.08, "optB88-vdW": 0.11, "BEEF-vdW": 0.18}, {"member": "R = 1H,1H,2H,2H-perfluorodecyl", "rev-vdW-DF2": -0.04, "r²SCAN+rVV10": -0.13, "optB88-vdW": 0.0, "BEEF-vdW": 0.05}, {"member": "R = 12,12,12-trifluorododecyl", "rev-vdW-DF2": -0.2, "r²SCAN+rVV10": -0.28, "optB88-vdW": -0.19, "BEEF-vdW": -0.12}], "agreement": {"margin": 0.3, "all methods": {"on_each_member's_sign": {"agree": 0, "disagree": 0, "too_close_to_tell": 4}, "on_each_pair's_order": {"agree": 0, "disagree": 0, "too_close_to_tell": 6}}, "r²SCAN+rVV10 against rev-vdW-DF2": {"on_each_member's_sign": {"agree": 0, "disagree": 0, "too_close_to_tell": 4}, "on_each_pair's_order": {"agree": 0, "disagree": 0, "too_close_to_tell": 6}, "mean_difference": -0.108, "mean_absolute_difference_as_percent_of_the_mean_size": null, "mean_absolute_difference_in_changes_between_members_as_percent_of_their_mean_size": null}, "optB88-vdW against rev-vdW-DF2": {"on_each_member's_sign": {"agree": 0, "disagree": 0, "too_close_to_tell": 4}, "on_each_pair's_order": {"agree": 0, "disagree": 0, "too_close_to_tell": 6}, "mean_difference": 0.03, "mean_absolute_difference_as_percent_of_the_mean_size": null, "mean_absolute_difference_in_changes_between_members_as_percent_of_their_mean_size": null}, "BEEF-vdW against rev-vdW-DF2": {"on_each_member's_sign": {"agree": 0, "disagree": 0, "too_close_to_tell": 4}, "on_each_pair's_order": {"agree": 0, "disagree": 0, "too_close_to_tell": 6}, "mean_difference": 0.0925, "mean_absolute_difference_as_percent_of_the_mean_size": null, "mean_absolute_difference_in_changes_between_members_as_percent_of_their_mean_size": null}}}]}